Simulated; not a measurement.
{"formula": "CsBaAs3", "space_group": "C2/m", "property": "Bader charges", "method": {"name": "r²SCAN+rVV10, with Bader's analysis of the density", "program": "our DFT code", "known_error": "In our tests on over 100 crystals, our DFT code's and VASP's mean charges of an element differed by 0.01 e in the median, and by about 0.3 e at most, in perchlorates, where our DFT code's match a calculation with all the electrons."}, "notes": ["Sites are numbered by element in the order of the structure's list, and are given only where an element's atoms differ by 0.05 e or more.", "A Bader charge is not an oxidation state: in a salt it's usually smaller, and in an alloy it also counts how the atoms share the space.", "Our own script averages the atoms' charges, and gives any maximum of the density on a bond between two like atoms of a non-metal or metalloid to those atoms."], "caution": "The crystal's structure or ground state is in some doubt; see the notes after the results.", "values": {"mean_charges_e": {"Cs": 0.73, "Ba": 1.32, "As": -0.69}, "charges_of_unlike_sites_e": {"As1": -0.63, "As2": -0.71}, "mean_basin_volumes_Å3": {"Cs": 40.4, "Ba": 28.9, "As": 34.9}}, "structure": {"cell": {"a": 9.641, "b": 8.702, "c": 9.529, "beta": 119.44}, "sites": [["Cs", "4g", 0, 0.2344, 0], ["Ba", "4i", 0.2609, 0, 0.4857], ["As", "4i", 0.1899, 0, 0.7833], ["As", "8j", 0.0403, 0.2347, 0.6458]], "relaxed_in": "r²SCAN+rVV10", "starting_structure": "a guess, made by putting other elements into another crystal's structure, and relaxing or resizing it with learned potentials"}, "ground_state": {"method": "r²SCAN+rVV10", "program": "our DFT code", "energy_above_hull_meV_per_atom": 16, "magnetic_order": "none"}, "notes_on_the_results": {"notes": ["The remaining notes are on the crystal's structure and ground state.", "At its size, the gap in r²SCAN+rVV10 is typically 20 to 40% too narrow, by our tests, and can be under half the real one."]}, "run_times": {"this_property": ["Our DFT code, r²SCAN+rVV10 single point with Bader charges (10 atoms, 128 k-points): 16 s on 16 vCPUs (Intel Xeon)."]}}